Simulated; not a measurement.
{"material": "amorphous As₃₈Ge₂₀S₃₆.₁Se₅.₉", "family": "chalcogenide glasses", "design": {"Ge": 20, "As": 38, "Sb": 0, "Si": 0, "Ga": 0, "chalcogens": {"S": 86, "Se": 14}}, "nominal_atomic_percent": {"As": 38, "Ge": 20, "S": 36.12, "Se": 5.88}, "method": "One small cell of this glass, which a learned potential quenched from the melt. r²SCAN-D3 in the DFT code relaxed the atoms without spin, in a cell whose volume the potential had set, and HSE06 was run on the result. A gap lies between a cell's highest filled and lowest empty levels at Γ. The gap without tail states leaves about four orbitals per hundred atoms out of each band. The formation energy is from the elements' crystals, with no correction. The quench is many orders of magnitude faster than any real melt's, and the glass has no hydrogen or pores, so a deposited film may be denser or lighter. This composition may crystallise or unmix when it is really melted. In tests r²SCAN-D3 lowered the potential's resting cells by 20 to 75 meV/atom, so the potential's structures are approximate.", "check_against_measurements": "None of these values has been checked against measurements.", "atoms_in_the_cell": {"As": 30, "Ge": 16, "S": 29, "Se": 5}, "shows_crystalline_order": false, "formation_energy_ev_per_atom": -0.103, "r2scan_gap_ev": 0.536, "r2scan_gap_without_tail_states_ev": 1.878, "hse06_gap_ev": 0.819, "hse06_gap_without_tail_states_ev": 2.354, "relaxation": {"converged": true, "steps": 11, "energy_change_ev": -1.038, "largest_force_left_ev_per_angstrom": 0.04}, "structure_from_the_learned_potential": {"cubic_cell_side_angstrom": 13.01, "positions_angstrom": {"As": [[4.778, 2.541, 9.328], [0.675, 0.807, 12.331], [11.858, 9.635, 1.151], [12.014, 2.286, 2.639], [4.566, 12.051, 8.41], [11.997, 12.088, 11.76], [3.083, 6.066, 5.036], [3.367, 0.286, 6.642], [6.536, 0.904, 7.929], [12.099, 8.317, 5.998], [2.391, 7.083, 12.31], [0.645, 1.863, 10.037], [1.378, 4.074, 0.717], [6.234, 7.653, 7.617], [2.564, 6.886, 7.294], [10.349, 8.91, 10.56], [3.029, 2.597, 7.652], [5.598, 0.668, 5.645], [12.612, 8.172, 9.712], [3.936, 0.438, 10.355], [1.104, 4.82, 4.13], [8.772, 7.518, 7.534], [6.857, 7.889, 10.956], [10.765, 11.857, 0.882], [2.55, 0.997, 2.122], [12.352, 2.699, 0.193], [10.456, 7.981, 12.831], [8.985, 6.934, 9.936], [2.866, 3.653, 11.709], [2.427, 9.3, 6.613]], "Ge": [[4.434, 9.395, 5.147], [6.085, 11.081, 11.837], [11.354, 0.673, 8.338], [8.103, 8.689, 12.977], [9.876, 0.254, 5.34], [8.453, 12.466, 7.175], [3.94, 3.904, 5.75], [6.029, 11.261, 5.258], [5.578, 9.576, 1.973], [4.745, 4.573, 12.958], [12.118, 12.868, 2.657], [6.309, 0.159, 1.947], [7.466, 3.541, 0.732], [7.145, 4.369, 6.958], [0.21, 6.371, 7.017], [9.605, 2.415, 2.351]], "S": [[12.165, 6.094, 8.978], [4.26, 12.834, 2.935], [11.134, 11.718, 4.33], [0.933, 9.08, 4.919], [0.525, 6.083, 0.187], [12.282, 9.539, 7.903], [8.12, 2.639, 7.95], [9.813, 12.177, 8.933], [5.806, 0.279, 11.611], [8.027, 10.943, 12.898], [3.958, 6.463, 0.838], [6.079, 3.811, 5.056], [5.418, 3.186, 1.606], [1.252, 12.328, 2.851], [12.906, 4.429, 5.985], [8.831, 4.526, 2.199], [5.753, 5.516, 8.273], [3.7, 9.138, 3.059], [11.443, 2.34, 9.837], [4.498, 10.194, 0.091], [6.529, 9.937, 9.965], [9.024, 5.52, 6.548], [2.747, 5.611, 10.605], [7.022, 7.865, 1.743], [8.774, 1.74, 0.347], [6.978, 11.058, 3.131], [11.295, 1.674, 6.321], [8.443, 1.312, 3.922], [7.667, 10.48, 6.588]], "Se": [[2.437, 2.709, 4.161], [0.536, 12.839, 8.711], [5.971, 7.531, 5.248], [0.411, 10.254, 12.446], [6.836, 4.768, 11.828]]}}, "structure_relaxed_by_dft": {"cubic_cell_side_angstrom": 13.01, "positions_angstrom": {"As": [[4.725, 2.51, 9.408], [0.649, 0.831, 12.448], [11.825, 9.674, 1.153], [12.042, 2.306, 2.667], [4.332, 11.944, 8.434], [11.976, 12.174, 11.802], [3.095, 5.933, 4.909], [3.329, 0.279, 6.651], [6.393, 0.658, 8.118], [12.093, 8.419, 5.869], [2.37, 7.028, 12.167], [0.7, 1.811, 10.133], [1.407, 4.101, 0.707], [6.221, 7.516, 7.641], [2.563, 6.78, 7.131], [10.421, 8.963, 10.578], [3.013, 2.558, 7.726], [5.635, 0.693, 5.756], [12.597, 8.186, 9.624], [3.836, 0.384, 10.348], [1.086, 4.677, 4.076], [8.703, 7.552, 7.537], [6.863, 7.97, 10.92], [10.767, 11.918, 0.933], [2.389, 1.15, 2.378], [12.356, 2.79, 0.223], [10.482, 7.995, 12.852], [8.994, 7.041, 9.965], [2.937, 3.528, 11.614], [2.397, 9.197, 6.554]], "Ge": [[4.471, 9.241, 5.136], [6.214, 11.121, 11.802], [11.43, 0.652, 8.305], [8.152, 8.732, 12.948], [9.841, 0.248, 5.36], [8.364, 12.433, 7.163], [4.074, 3.886, 5.892], [5.957, 11.25, 5.277], [5.59, 9.632, 1.941], [4.768, 4.526, 12.888], [12.103, 12.845, 2.717], [6.106, 0.383, 1.841], [7.577, 3.699, 0.77], [7.365, 4.197, 7.084], [0.131, 6.421, 6.907], [9.653, 2.457, 2.408]], "S": [[12.028, 6.155, 8.823], [4.164, 12.933, 2.939], [10.989, 11.662, 4.272], [0.967, 9.083, 4.803], [0.559, 6.114, 0.145], [12.119, 9.568, 7.796], [8.222, 2.479, 8.032], [9.898, 12.139, 8.796], [5.823, 0.281, 11.568], [8.097, 10.99, 12.951], [3.984, 6.484, 0.634], [6.205, 3.789, 5.166], [5.514, 3.351, 1.673], [1.239, 12.364, 3.105], [12.698, 4.529, 5.829], [8.942, 4.6, 2.275], [5.864, 5.385, 8.293], [3.744, 9.102, 3.03], [11.514, 2.326, 9.785], [4.588, 10.202, 0.026], [6.561, 10.023, 9.922], [9.062, 5.583, 6.561], [2.694, 5.471, 10.542], [7.091, 7.994, 1.79], [8.773, 1.843, 0.413], [6.784, 11.251, 3.043], [11.415, 1.555, 6.273], [8.469, 1.467, 4.014], [7.77, 10.411, 6.305]], "Se": [[2.234, 2.524, 4.501], [0.579, 12.758, 8.87], [5.993, 7.393, 5.257], [0.379, 10.288, 12.426], [6.912, 4.789, 11.822]]}}, "run_times": ["a learned potential's quench at 0.5 K/ps in LAMMPS, 4 melts to a run, 4 runs (399 to 401 atoms): 6,969 to 7,096 s each on 4 vCPUs (AMD EPYC).", "a learned potential's quench of 6 small cells in LAMMPS (80 atoms): 335 s on 4 vCPUs (AMD EPYC).", "r²SCAN-D3 relaxation, 6 runs (78 to 83 atoms): 220 to 358 s each on 16 vCPUs (AMD EPYC, Intel Xeon).", "r²SCAN-D3 single point, 6 runs (78 to 83 atoms): 8 to 19 s each on 16 vCPUs (AMD EPYC, Intel Xeon).", "HSE06 single point, 6 runs (78 to 83 atoms): 18 to 43 s each on 16 vCPUs (AMD EPYC)."]}